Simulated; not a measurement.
{"formula": "Na2GeO2(OH)2·5H2O", "space_group": "P2_1", "property": "effective masses", "method": {"name": "r²SCAN+rVV10 without spin–orbit coupling or phonons, as the bare bands' conductivity masses, averaged over each edge's carriers at 300 K", "program": "The DFT code and BoltzTraP2 26.3.1", "known_error": "We have no test on bands as narrow as its holes', whose masses depend strongly on the functional, and whose real carriers often hop as small polarons, while in our tests the electrons' masses of 12 semiconductors were 8% off HSE06's."}, "notes": ["A carrier's mass is the harmonic mean over directions.", "The distance to the next band is the least at one k-point, among the states within 0.1 eV of the edge.", "A density-of-states mass gives the effective density of states at 300 K, and can lie under the conductivity mass where a band isn't parabolic.", "Coordinates of k are in the reciprocal axes of the conventional cell.", "The remaining notes are on the crystal's structure and ground state.", "The gap in r²SCAN+rVV10 is typically 20 to 30% too narrow, by our tests."], "structure": {"cell": {"a": 6.306, "b": 5.918, "c": 11.297, "beta": 101.85}, "sites": [["Na", "2a", 0.0654, 0, 0.1162], ["Na", "2a", 0.4212, 0.0243, 0.3601], ["Ge", "2a", 0.2093, 0.0417, 0.6313], ["O", "2a", 0.0507, 0.8841, 0.918], ["O", "2a", 0.0497, 0.0781, 0.3173], ["O", "2a", 0.0699, 0.5061, 0.396], ["O", "2a", 0.2544, 0.6802, 0.2213], ["O", "2a", 0.2686, 0.3218, 0.5921], ["O", "2a", 0.2988, 0.3583, 0.9212], ["O", "2a", 0.3296, 0.8428, 0.5435], ["O", "2a", 0.3451, 0.0129, 0.7797], ["O", "2a", 0.4278, 0.1508, 0.1545], ["H", "2a", 0.0495, 0.2388, 0.3418], ["H", "2a", 0.0693, 0.5035, 0.6551], ["H", "2a", 0.0667, 0.4825, 0.1226], ["H", "2a", 0.165, 0.9135, 0.8723], ["H", "2a", 0.1865, 0.3787, 0.511], ["H", "2a", 0.2, 0.611, 0.2893], ["H", "2a", 0.2208, 0.7468, 0.492], ["H", "2a", 0.3157, 0.2286, 0.8674], ["H", "2a", 0.3392, 0.2959, 1.0029], ["H", "2a", 0.3981, 0.6138, 0.2202], ["H", "2a", 0.4751, 0.5443, 0.876], ["H", "2a", 0.4796, 0.7865, 0.8182]], "relaxed_in": "r²SCAN+rVV10", "starting_structure": "a guess, made by putting other elements into another crystal's structure, and relaxing or resizing it with learned potentials"}, "values": {"electron_mass_mₑ": 0.54, "electron_masses_by_direction_mₑ": {"along b": 0.49, "at 5° from a": 0.51, "at 5° from the normal to the ab plane": 0.66}, "electron_mass_within_layers_mₑ": 0.55, "electron_density_of_states_mass_mₑ": 0.54, "effective_density_of_conduction_states_at_300_K_per_cm3": 9.8e+18, "conduction_bottom_at": "Γ", "distance_to_the_next_conduction_band_eV": 1.56, "hole_mass_mₑ": 16, "hole_masses_by_direction_mₑ": {"at 7° from a": 9.1, "along b": 22, "at 7° from the normal to the ab plane": 32}, "hole_mass_within_layers_mₑ": 25, "hole_density_of_states_mass_mₑ": 11, "effective_density_of_valence_states_at_300_K_per_cm3": 8.7e+20, "valence_top_at": "zone-boundary point k = (0.5, 0, 0)", "distance_to_the_next_valence_band_eV": 0.0}, "ground_state": {"method": "r²SCAN+rVV10", "program": "dft", "energy_above_hull_meV_per_atom": 0, "magnetic_order": "none"}, "run_times": {"this_property": ["r²SCAN+rVV10 single point with band energies, 5 runs (48 atoms, 24 k-points): from 31 s (bands at 45 k-points) to 2.9 min (bands at 320 k-points) on 16 vCPUs (Intel Xeon), summing to 7.6 min.", "BoltzTraP2, band interpolation and Boltzmann transport (48 atoms, 9 bands, 384 irreducible k-points): 8 s on 4 vCPUs (AMD EPYC).", "Together these used 2.0 vCPU-hours."]}}